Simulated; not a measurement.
{"material": "P4₂/mbc SeO₂(100) on Pnma SrCaSn(001)", "family": "junctions of semiconductors and insulators", "design": {"substrate": "SrCaSn", "film": "SeO2", "fit": 1}, "method": "One abrupt interface between two stoichiometric slabs in vacuum, at 0 K, with the film strained to the substrate. Indices are on the axes of each space group's standard setting. Each crystal was relaxed beforehand in r²SCAN+rVV10 in VASP. The learned potential PET-MAD ranked its faces and endings, and with D3 chose the arrangement, and but for magnetic metals and some other magnets set the film's thinning and inner displacements and each slab's far face, which DFT holds as they are. r²SCAN+rVV10 in our DFT code (PAW, 480 eV, dipole correction) relaxed up to 6 Å on each side of the interface, and the same atoms of each slab alone, for up to three pairs of endings. The values are those of the pair with the highest work of separation less the cost of its two cuts, which is the potential's less what the bare slabs gain in DFT. Band edges are those of the unstrained bulk crystals in HSE06, plus any spin–orbit shift from r²SCAN in VASP, lined up by the atoms' potentials in each slab's middle, and followed to the interface along any field there.", "check_against_measurements": {"summary": "The valence offsets were compared with published measurements on 103 pairs, whatever face was measured, and the conduction offsets on 40, many of them derived from measured gaps. They were 0.91 and 0.93 eV off (root mean square). Half of the valence offsets were within 0.38 eV, but 19 missed by over 1 eV, and the worst by 3.9 eV. Sorted afterwards, those with a face that is said to be made neutral by a partly filled plane, or with a warning of a field, did no better than predicting no change, and those with a gap of over 6 eV were about 1.2 eV off. The work and the dipole are unchecked. About a fifth of the library was added after this comparison: most of its magnets, ordered alloys and semimetals, every crystal of over 24 atoms, and those with Pr, Nd or a noble gas.", "properties": {"valence offset": {"bar": "missed, with a mean error in a change of 0.92 eV, against a bar of 0.35 and 1.76 for predicting no change", "least_change_taken_as_resolved": "0.95 eV"}, "conduction offset": {"bar": "missed, with a mean error in a change of 0.70 eV, against a bar of 0.35 and 1.42 for predicting no change", "least_change_taken_as_resolved": "0.95 eV"}}}, "warnings": ["Nothing tests how far the two crystals would react in time, or whether this interface could be grown. Other faces, endings or oxygen contents can give very different values."], "caution": "Some of these results are doubtful; see the notes after them.", "substrate": {"formula": "SrCaSn", "space_group": "Pnma", "lattice_lengths_A": [8.417, 5.141, 9.607], "face": "(001)", "cells_in_the_ending": 1, "outer_planes_before_relaxing": "Sr, Sn at 0.7 Å, Ca at 1.1 Å, Ca at 2.4 Å", "on_the_relaxed_bare_face": "each element's outermost atom lies at a depth of 0.0 Å for Sr, 0.7 Å for Sn and 0.9 Å for Ca", "hse06_gap_eV": 0.62, "r2scan_rvv10_gap_without_spin_orbit_coupling_eV": 0.57, "spin_orbit_coupling_included": true, "bare_ionisation_energy_eV": 2.75, "bare_electron_affinity_eV": 2.13}, "film": {"formula": "SeO2", "space_group": "P4_2/mbc", "lattice_lengths_A": [8.244, 8.244, 5.059], "face": "(100)", "cells_in_the_ending": 1, "outer_planes_before_relaxing": "O, SeO₂ at 1.6 Å, SeO at 2.1 Å, SeO at 3.1 Å", "on_the_relaxed_bare_face": "each element's outermost atom lies at a depth of 0.0 Å for O and 1.6 Å for Se", "note": "The lattice lengths are the unstrained crystal's, and the bare levels the strained film's.", "hse06_gap_eV": 5.02, "r2scan_rvv10_gap_without_spin_orbit_coupling_eV": 4.0, "spin_orbit_coupling_included": true, "bare_ionisation_energy_eV": 9.1, "bare_electron_affinity_eV": 4.08}, "fit": "1 cell of SeO₂(100) on 1 of SrCaSn(001), with [001] along [010], in 43.3 Å² and 90 atoms; the film is strained by +2.1% and +1.6% in the plane and +1.1% along its normal", "values": {"valence_offset_eV": -2.81, "conduction_offset_eV": 1.59, "work_of_separation_J_per_m2": 2.74, "shortest_distance_across_A": 2.23, "interface_dipole_eV": 3.55, "alignment": "straddling (type I), with the lower conduction edge in SrCaSn and the higher valence edge in SrCaSn"}, "standard_errors": {}, "definitions": {"valence_offset_eV": "The film's valence edge less the substrate's.", "conduction_offset_eV": "The film's conduction edge less the substrate's.", "work_of_separation_J_per_m2": "The energy to part the interface into two relaxed slabs, with the film still strained.", "shortest_distance_across_A": "The shortest distance between an atom of the substrate and one of the film.", "interface_dipole_eV": "How far joining raises the film's levels against the substrate's, from where a common vacuum level puts them."}, "search": ["the learned potential PET-MAD, with D3's dispersion, relaxed 32 placings, and has a work of separation of 1.63 J/m² for this one", "SrCaSn ends, before relaxing and in one cell of its face, in Sr, Sn at 0.7 Å, Ca at 1.1 Å, Ca at 2.4 Å", "SeO₂ ends, before relaxing and in one cell of its face, in O, SeO₂ at 1.6 Å, SeO at 2.1 Å, SeO at 3.1 Å"], "other_endings": [], "bonding": "shortest distance across 2.23 Å (O–Ca, the film's atom first); contacts within 1.17 times their covalent radii and 0.7 Å of both atoms' shortest: O–Ca 6.9 per nm² at 2.23–2.32 Å, O–Sr 13.9 per nm² at 2.43–2.73 Å, Se–Sn 2.3 per nm² at 2.55 Å, Se–Ca 2.3 per nm² at 3.07 Å", "structure": {"cell_A": [[5.141, 0.0, 0.0], [0.0, 8.417, 0.0], [0.0, 0.0, 57.6]], "symbols": "Sr Sn Ca Ca Sn Sr Sr Sn Ca Ca Sn Sr Sr Sn Ca Ca Sn Sr Sr Sn Ca Ca Sn Sr Sr Sn Ca Ca Sn Sr O Se O O O Se Se O O O Se O O Se O O O Se Se O O O Se O O Se O O O Se Se O O O Se O O Se O O O Se Se O O O Se O O Se O O O Se Se O O O Se O", "substrate_atoms": 30, "positions_from_the_learned_potential_A": [[3.86, 3.98, 6.59], [1.29, 2.07, 7.32], [1.28, 7.35, 7.42], [3.86, 1.18, 8.89], [3.85, 6.39, 9.15], [1.29, 4.06, 9.97], [1.29, 8.27, 11.23], [3.86, 2.22, 11.95], [3.86, 5.46, 12.33], [1.29, 2.95, 13.69], [1.29, 6.2, 14.06], [3.86, 0.18, 14.76], [3.86, 4.39, 16.06], [1.29, 1.99, 16.76], [1.29, 7.16, 17.13], [3.86, 1.25, 18.49], [3.86, 6.43, 18.86], [1.29, 4.03, 19.56], [1.29, 8.24, 20.86], [3.86, 2.22, 21.56], [3.86, 5.46, 21.93], [1.29, 2.95, 23.29], [1.29, 6.2, 23.67], [3.86, 0.17, 24.5], [3.86, 4.36, 25.66], [1.28, 1.93, 26.25], [1.29, 7.24, 26.83], [3.81, 1.2, 28.46], [3.87, 6.46, 28.44], [1.27, 3.99, 28.79], [4.28, 7.67, 51.01], [4.28, 7.37, 49.45], [0.41, 6.03, 49.33], [2.99, 6.03, 49.34], [1.7, 0.34, 49.03], [1.7, 1.94, 48.76], [1.71, 6.07, 48.11], [1.71, 4.47, 47.72], [3.03, 1.98, 47.54], [0.38, 1.98, 47.54], [4.27, 3.31, 47.43], [4.27, 6.49, 46.75], [4.27, 3.52, 45.82], [4.27, 6.78, 45.16], [0.41, 8.07, 45.12], [2.98, 8.07, 45.13], [1.7, 5.46, 44.85], [1.71, 3.87, 44.53], [1.7, 8.08, 43.84], [1.7, 1.26, 43.52], [2.99, 3.85, 43.24], [0.43, 3.85, 43.24], [4.28, 2.59, 43.2], [4.24, 7.69, 42.6], [4.28, 2.32, 41.59], [4.24, 7.43, 40.98], [0.39, 6.17, 40.95], [2.95, 6.17, 40.95], [1.67, 0.36, 40.67], [1.67, 1.95, 40.36], [1.67, 6.15, 39.66], [1.67, 4.56, 39.35], [2.95, 1.98, 39.07], [0.38, 1.98, 39.07], [4.24, 3.25, 39.03], [4.27, 6.53, 38.43], [4.24, 3.51, 37.42], [4.27, 6.79, 36.81], [0.41, 8.06, 36.79], [2.99, 8.06, 36.79], [1.7, 5.46, 36.51], [1.71, 3.87, 36.19], [1.7, 8.08, 35.51], [1.69, 1.28, 35.18], [3.01, 3.77, 34.8], [0.42, 3.84, 34.87], [4.3, 2.59, 34.98], [4.05, 7.79, 34.18], [4.39, 2.18, 33.32], [3.99, 7.43, 32.61], [0.07, 6.11, 32.53], [2.66, 6.19, 32.63], [1.21, 0.27, 32.46], [1.15, 1.88, 32.39], [1.42, 6.21, 31.3], [1.45, 4.55, 31.09], [2.68, 1.91, 30.86], [0.13, 2.07, 30.88], [3.82, 3.18, 30.98], [3.9, 3.42, 29.3]], "relaxed_positions_A": [[3.86, 3.98, 6.59], [1.29, 2.07, 7.32], [1.28, 7.35, 7.42], [3.86, 1.18, 8.89], [3.85, 6.39, 9.15], [1.29, 4.06, 9.97], [1.29, 8.27, 11.23], [3.86, 2.22, 11.95], [3.86, 5.46, 12.33], [1.29, 2.95, 13.69], [1.29, 6.2, 14.06], [3.86, 0.18, 14.76], [3.86, 4.39, 16.06], [1.29, 1.99, 16.76], [1.29, 7.16, 17.13], [3.86, 1.25, 18.49], [3.86, 6.43, 18.86], [1.29, 4.03, 19.56], [1.29, 8.24, 20.86], [3.86, 2.22, 21.56], [3.86, 5.46, 21.93], [1.29, 2.95, 23.29], [1.29, 6.2, 23.67], [3.97, 0.31, 24.47], [3.91, 4.4, 25.77], [1.21, 2.09, 26.48], [1.57, 7.34, 26.46], [4.02, 1.86, 29.1], [4.25, 7.11, 27.83], [1.05, 4.84, 30.04], [4.15, 7.01, 50.9], [4.14, 6.71, 49.34], [0.28, 5.36, 49.22], [2.86, 5.37, 49.23], [1.57, -0.32, 48.92], [1.57, 1.27, 48.65], [1.57, 5.41, 48.0], [1.58, 3.81, 47.61], [2.89, 1.32, 47.43], [0.24, 1.32, 47.43], [4.13, 2.65, 47.32], [4.14, 5.83, 46.64], [4.14, 2.86, 45.71], [4.13, 6.12, 45.05], [0.27, 7.41, 45.01], [2.84, 7.4, 45.02], [1.57, 4.8, 44.74], [1.57, 3.21, 44.42], [1.56, 7.42, 43.74], [1.56, 0.6, 43.41], [2.85, 3.19, 43.13], [0.3, 3.18, 43.13], [4.14, 1.93, 43.1], [4.1, 7.03, 42.49], [4.14, 1.66, 41.48], [4.1, 6.77, 40.87], [0.26, 5.51, 40.84], [2.81, 5.51, 40.84], [1.53, -0.3, 40.56], [1.53, 1.29, 40.25], [1.53, 5.49, 39.55], [1.53, 3.9, 39.24], [2.81, 1.32, 38.96], [0.25, 1.32, 38.97], [4.1, 2.59, 38.93], [4.13, 5.87, 38.32], [4.1, 2.85, 37.31], [4.13, 6.13, 36.7], [0.28, 7.4, 36.68], [2.85, 7.4, 36.68], [1.57, 4.8, 36.4], [1.57, 3.21, 36.08], [1.56, 7.42, 35.4], [1.56, 0.6, 35.11], [2.87, 3.14, 34.84], [0.27, 3.16, 34.85], [4.15, 1.85, 34.94], [3.44, 6.83, 33.72], [4.17, 1.42, 33.39], [3.95, 7.17, 32.2], [-0.26, 5.85, 31.81], [2.6, 6.6, 30.72], [1.16, 0.06, 31.79], [1.3, 1.68, 31.93], [2.36, 7.78, 29.4], [2.19, 4.26, 32.11], [2.99, 1.91, 31.17], [0.56, 2.3, 30.51], [3.61, 3.63, 31.61], [3.65, 4.0, 29.89]], "largest_force_eV_per_A": 0.069}, "notes_on_the_results": {"warnings": ["The joined cell has rearranged, moving an atom of Sr in SrCaSn by 1.2 Å and an atom of Se in SeO₂ by 3.0 Å, and another search could end elsewhere.", "The crystals have begun to react or mix, and the values include that. These atoms have lost at least half of their shortest bonds to their own crystal, and are bonded to the other: 1 O of SeO₂ (from Se to Sr), 1 Se of SeO₂ (from O to Sn) and 1 O of SeO₂ (from Se to Ca)."]}, "run_times": ["structure search with the learned potential PET-MAD and D3 (90 atoms): 538 s on 16 vCPUs (AMD EPYC).", "r²SCAN+rVV10 potentials and edges of a bulk crystal in our DFT code, 2 runs (12 to 24 atoms): 6 to 11 s each on 16 vCPUs (AMD EPYC).", "HSE06 band edges of a bulk crystal in our DFT code, 2 runs (12 to 24 atoms): 14 s each on 16 vCPUs (AMD EPYC).", "r²SCAN+rVV10 relaxation of a slab in our DFT code, 4 runs (30 to 90 atoms): 38 to 2,505 s each on 16 vCPUs (AMD EPYC, Intel Xeon).", "r²SCAN+rVV10 single point of a slab in our DFT code, 3 runs (30 to 90 atoms): 38 to 445 s each on 16 vCPUs (AMD EPYC, Intel Xeon)."]}